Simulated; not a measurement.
{"material": "P4/mmm BaNb₇O₉(001) on Pnnm RuAs₂(101)", "family": "metals on semiconductors and insulators", "design": {"substrate": "RuAs2", "film": "BaNb7O9", "fit": 1}, "method": "One abrupt interface between two stoichiometric slabs in vacuum, at 0 K, with the film strained to the substrate. Indices are on the axes of each space group's standard setting. Each crystal was relaxed beforehand in r²SCAN+rVV10 in VASP. The learned potential PET-MAD ranked its faces and endings, and with D3 chose the arrangement, and but for magnetic metals and some other magnets set the film's thinning and inner displacements and each slab's far face, which DFT holds as they are. r²SCAN+rVV10 in our DFT code (PAW, 480 eV, dipole correction) relaxed up to 6 Å on each side of the interface, and the same atoms of each slab alone, for up to three pairs of endings. The values are those of the pair with the highest work of separation less the cost of its two cuts, which is the potential's less what the bare slabs gain in DFT. Band edges are those of the unstrained bulk crystals in HSE06, plus any spin–orbit shift from r²SCAN in VASP, lined up by the atoms' potentials in each slab's middle, and followed to the interface along any field there.", "check_against_measurements": {"summary": "The barriers were compared with published measurements on 249 pairs, whatever face was measured and with a pair's two barriers related by its measured gap, and were 0.45 eV off for electrons and 0.53 for holes (root mean square), with the largest misses on wide gaps. Their differences between two substrates under one metal beat predicting none, though for electrons only narrowly without the gaps of over 5 eV, but those between two metals on one substrate didn't: they were 0.44 eV off against 0.38, though 70% of those measured at 0.2 eV or more had the right sign. The works were compared with those of 62 pairs, mostly from liquid drops on ceramics or glass and then raised by 28% (the median by which the solid metals' calculated surface energies exceed their liquids' measured surface tensions), and were 0.76 J/m² too high on average, most of all on nitrides, SiC and diamond, and their differences were worse than predicting none (1.04 against 0.54 J/m²). The dipole is unchecked. Where two metals' barriers were calculated to differ by 0.65 eV or more, the measured difference was typically a third of that, so a ranking of metals is the calculation's, and may not hold in real contacts. The 25 electron barriers that were calculated at 0.6 eV or less, with 1.5 eV or more for holes, were 0.5 eV too low on average. About a fifth of the library was added after this comparison: most of its magnets, ordered alloys and semimetals, every crystal of over 24 atoms, and those with Pr, Nd or a noble gas. Eleven electron barriers with those metals, seven of them Cr's, were then 0.77 eV off, or 0.43 without Cr on BN, which was 2.2 eV too low. Three more were stopped unfinished.", "properties": {"electron barrier": {"bar": "missed, with an error in a change of substrate of 0.63 eV, against a bar of 0.40 and 1.31 for predicting no change", "least_change_taken_as_resolved": "0.65 eV"}, "hole barrier": {"bar": "missed, with an error in a change of substrate of 0.80 eV, against a bar of 0.40 and 1.71 for predicting no change", "least_change_taken_as_resolved": "0.8 eV"}}, "failed": {"a barrier's change between two metals on one substrate": "an error of 0.44 eV, against a bar of 0.40 and 0.38 for predicting no change", "work of separation": "an error in a change of 1.04 J/m², against a bar of 0.45 and 0.54 for predicting no change"}}, "known_limit": "Against measurements of liquid metals on crystals with a gap, this method's works of separation did worse than predicting no change. They are those of ideal, clean faces, and can be many times the measured ones, above all on diamond, SiC and nitrides.", "warnings": ["Nothing tests how far the two crystals would react in time, or whether this interface could be grown. Other faces, endings or oxygen contents can give very different values."], "caution": "Some of these results are doubtful; see the notes after them.", "substrate": {"formula": "RuAs2", "space_group": "Pnnm", "lattice_lengths_A": [5.427, 6.193, 2.992], "face": "(101)", "cells_in_the_ending": 1, "outer_planes_before_relaxing": "As₂, Ru₂ at 0.4 Å, As₂ at 0.9 Å, As₂ at 2.6 Å", "on_the_relaxed_bare_face": "each element's outermost atom lies at a depth of 0.0 Å for As and 0.4 Å for Ru", "hse06_gap_eV": 1.0, "r2scan_rvv10_gap_without_spin_orbit_coupling_eV": 0.62, "spin_orbit_coupling_included": true, "bare_ionisation_energy_eV": 5.33, "bare_electron_affinity_eV": 4.33}, "film": {"formula": "BaNb7O9", "space_group": "P4/mmm", "lattice_lengths_A": [4.191, 4.191, 12.408], "face": "(001)", "cells_in_the_ending": 1, "outer_planes_before_relaxing": "NbO₂, Nb₂O at 2.1 Å", "on_the_relaxed_bare_face": "each element's outermost atom lies at a depth of 0.0 Å for O, 0.1 Å for Nb and 9.9 Å for Ba", "note": "The lattice lengths are the unstrained crystal's, and the bare levels the strained film's.", "bare_work_function_eV": 3.38}, "fit": "2 cells of BaNb₇O₉(001) on 1 of RuAs₂(101), with [1-10] along [010], in 38.4 Å² and 88 atoms; the film is strained by +4.6% and +4.5% in the plane and −2.6% along its normal", "values": {"electron_barrier_eV": 0.33, "hole_barrier_eV": 0.67, "work_of_separation_J_per_m2": 1.2, "shortest_distance_across_A": 2.46, "interface_dipole_eV": -1.28}, "standard_errors": {}, "definitions": {"electron_barrier_eV": "The substrate's conduction edge less the Fermi level.", "hole_barrier_eV": "The Fermi level less the substrate's valence edge.", "work_of_separation_J_per_m2": "The energy to part the interface into two relaxed slabs, with the film still strained.", "shortest_distance_across_A": "The shortest distance between an atom of the substrate and one of the film.", "interface_dipole_eV": "How far joining raises the film's levels against the substrate's, from where a common vacuum level puts them."}, "search": ["the learned potential PET-MAD, with D3's dispersion, relaxed 48 placings of 2 pairs of endings, and has a work of separation of 1.51 J/m² for this one", "RuAs₂ ends, before relaxing and in one cell of its face, in As₂, Ru₂ at 0.4 Å, As₂ at 0.9 Å, As₂ at 2.6 Å", "BaNb₇O₉ ends, before relaxing and in one cell of its face, in NbO₂, Nb₂O at 2.1 Å"], "other_endings": ["in the same DFT with BaNb₇O₉ ending in BaO, NbO₂ at 2.0 Å, which ranks 0.29 J/m² behind: electron barrier 0.62 eV, hole barrier 0.38 eV, dipole −3.34 eV and work of separation 0.99 J/m², with a bare work function of 1.61 eV for BaNb₇O₉ and O–As nearest across (its joined cell's furthest atom, of As, moved 0.24 Å; less sure, for states deep in a bare slab's gap)"], "bonding": "shortest distance across 2.46 Å (Nb–Ru, the film's atom first); contacts within 1.17 times their covalent radii and 0.7 Å of both atoms' shortest: Nb–Ru 5.2 per nm² at 2.46–2.80 Å", "structure": {"cell_A": [[6.193, 0.0, 0.0], [0.0, 6.197, 0.0], [0.0, 0.0, 48.0]], "symbols": "As As Ru Ru As As As As Ru Ru As As As As Ru Ru As As As As Ru Ru As As As As Ru Ru As As As As Ru Ru As As As As Ru Ru As As As As Ru Ru As As As As Ru Ru As As Ba O O O Nb Nb Nb O Nb O O O Nb Nb Nb O O Ba O O O Nb Nb Nb O Nb O O O Nb Nb Nb O O", "substrate_atoms": 54, "positions_from_the_learned_potential_A": [[2.25, 4.58, 6.89], [0.85, 1.48, 6.9], [0.07, 5.45, 7.36], [3.03, 2.35, 7.37], [3.94, 0.09, 7.48], [5.35, 3.19, 7.48], [2.27, 3.12, 9.46], [0.83, 0.02, 9.46], [6.18, 3.92, 9.89], [3.11, 0.82, 9.88], [3.94, 4.77, 10.29], [5.35, 1.67, 10.29], [2.27, 1.66, 12.04], [0.83, 4.76, 12.04], [0.0, 2.47, 12.48], [3.1, 5.57, 12.48], [3.92, 3.28, 12.93], [5.37, 0.18, 12.93], [2.27, 0.21, 14.66], [0.83, 3.31, 14.66], [0.0, 1.02, 15.1], [3.1, 4.12, 15.1], [3.92, 1.83, 15.55], [5.37, 4.93, 15.55], [2.27, 4.97, 17.28], [0.83, 1.87, 17.28], [0.0, 5.78, 17.72], [3.1, 2.68, 17.72], [3.92, 0.39, 18.17], [5.37, 3.49, 18.17], [2.27, 3.52, 19.9], [0.83, 0.42, 19.9], [0.0, 4.33, 20.34], [3.1, 1.23, 20.34], [3.92, 5.14, 20.79], [5.37, 2.04, 20.79], [2.27, 2.08, 22.52], [0.83, 5.18, 22.52], [0.0, 2.89, 22.96], [3.1, 5.99, 22.96], [3.92, 3.7, 23.41], [5.37, 0.6, 23.41], [2.25, 0.6, 25.14], [0.84, 3.7, 25.14], [0.01, 1.44, 25.57], [3.08, 4.55, 25.58], [3.92, 2.24, 25.95], [5.37, 5.33, 25.98], [2.27, 5.34, 27.91], [0.86, 2.27, 27.87], [6.16, 0.03, 28.23], [3.16, 3.1, 28.08], [3.9, 0.87, 28.49], [5.36, 3.94, 28.42], [3.11, 0.08, 40.92], [3.08, 3.15, 41.11], [4.65, 4.71, 39.27], [1.56, 4.72, 39.27], [3.11, 3.17, 39.14], [4.66, 4.73, 37.19], [1.56, 4.71, 37.19], [3.1, 0.07, 37.17], [3.11, 3.17, 35.04], [4.65, 4.72, 35.12], [1.55, 4.72, 35.11], [3.1, 0.07, 33.05], [4.55, 4.61, 32.97], [1.66, 4.61, 32.98], [3.1, 3.19, 30.96], [4.65, 4.75, 31.01], [1.54, 4.74, 30.98], [0.02, 3.17, 40.92], [6.18, 0.05, 41.11], [1.56, 1.61, 39.27], [4.66, 1.62, 39.27], [0.01, 0.07, 39.14], [1.57, 1.63, 37.19], [4.66, 1.61, 37.19], [0.01, 3.16, 37.17], [0.01, 0.07, 35.2], [1.55, 1.61, 35.11], [4.66, 1.62, 35.11], [0.01, 3.17, 33.05], [1.67, 1.72, 32.98], [4.55, 1.72, 32.98], [0.1, 0.08, 30.68], [1.53, 1.56, 30.98], [4.74, 1.59, 31.02]], "relaxed_positions_A": [[2.25, 4.58, 6.89], [0.85, 1.48, 6.9], [0.07, 5.45, 7.36], [3.03, 2.35, 7.37], [3.94, 0.09, 7.48], [5.35, 3.19, 7.48], [2.27, 3.12, 9.46], [0.83, 0.02, 9.46], [6.18, 3.92, 9.89], [3.11, 0.82, 9.88], [3.94, 4.77, 10.29], [5.35, 1.67, 10.29], [2.27, 1.66, 12.04], [0.83, 4.76, 12.04], [0.0, 2.47, 12.48], [3.1, 5.57, 12.48], [3.92, 3.28, 12.93], [5.37, 0.18, 12.93], [2.27, 0.21, 14.66], [0.83, 3.31, 14.66], [0.0, 1.02, 15.1], [3.1, 4.12, 15.1], [3.92, 1.83, 15.55], [5.37, 4.93, 15.55], [2.27, 4.97, 17.28], [0.83, 1.87, 17.28], [0.0, 5.78, 17.72], [3.1, 2.68, 17.72], [3.92, 0.39, 18.17], [5.37, 3.49, 18.17], [2.27, 3.52, 19.9], [0.83, 0.42, 19.9], [0.0, 4.33, 20.34], [3.1, 1.23, 20.34], [3.92, 5.14, 20.79], [5.37, 2.04, 20.79], [2.27, 2.08, 22.52], [0.83, 5.18, 22.52], [0.0, 2.89, 22.96], [3.1, 5.99, 22.96], [3.92, 3.7, 23.41], [5.37, 0.6, 23.41], [2.26, 0.6, 25.14], [0.84, 3.7, 25.14], [0.02, 1.43, 25.57], [3.09, 4.54, 25.58], [3.94, 2.23, 25.96], [5.37, 5.34, 25.97], [2.28, 5.28, 27.94], [0.9, 2.19, 27.89], [6.18, -0.04, 28.24], [3.19, 3.04, 28.15], [3.93, 0.83, 28.5], [5.38, 3.9, 28.42], [3.09, 0.1, 40.93], [3.05, 3.17, 41.13], [4.62, 4.73, 39.29], [1.54, 4.74, 39.29], [3.08, 3.19, 39.16], [4.64, 4.75, 37.2], [1.53, 4.73, 37.2], [3.08, 0.09, 37.18], [3.08, 3.18, 35.08], [4.62, 4.73, 35.13], [1.53, 4.75, 35.13], [3.08, 0.08, 33.06], [4.57, 4.62, 33.0], [1.57, 4.68, 33.04], [2.98, 3.34, 30.92], [4.57, 4.67, 31.04], [1.55, 4.74, 30.99], [-0.01, 3.2, 40.93], [6.15, 0.07, 41.13], [1.53, 1.64, 39.29], [4.63, 1.64, 39.29], [-0.02, 0.09, 39.16], [1.54, 1.65, 37.2], [4.63, 1.63, 37.2], [-0.02, 3.19, 37.18], [-0.04, 0.09, 35.12], [1.53, 1.64, 35.12], [4.62, 1.66, 35.12], [-0.0, 3.17, 33.06], [1.63, 1.7, 33.02], [4.58, 1.66, 33.02], [0.17, 0.14, 30.68], [1.53, 1.58, 30.99], [4.9, 1.4, 31.12]], "largest_force_eV_per_A": 0.059}, "notes_on_the_results": {"warnings": ["The slab of RuAs₂ carries a field, by which its levels are put 0.27 eV lower at the interface than in its middle. The values are less sure for that.", "Alone, the slab of RuAs₂ has states deep in its gap, as a face that isn't fully reconstructed does. Its bare levels, the dipole and the work may therefore be far from a real surface's, and so may the line-up where the crystals hardly bond."]}, "run_times": ["structure search with the learned potential PET-MAD and D3 (88 atoms): 212 s on 16 vCPUs (AMD EPYC).", "r²SCAN+rVV10 potentials and edges of a bulk crystal in our DFT code (6 atoms): 9 s on 16 vCPUs (AMD EPYC).", "HSE06 band edges of a bulk crystal in our DFT code (6 atoms): 8 s on 16 vCPUs (AMD EPYC).", "r²SCAN+rVV10 relaxation of a slab in our DFT code, 5 runs (34 to 88 atoms): 108 to 753 s each on 16 vCPUs (AMD EPYC, Intel Xeon).", "r²SCAN+rVV10 single point of a slab in our DFT code, 5 runs (34 to 88 atoms): 48 to 441 s each on 16 vCPUs (Intel Xeon)."]}